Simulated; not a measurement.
{"series": "Ta clusters on TiN(111), with a full layer of NH in the places of the next N", "what_changes": "the number of atoms", "about": "These values are gathered from the members' own records, and the series may have further members that aren't given here. A pair of members is compared in the methods that have both. The methods disagree on it if two put it in opposite orders, each by more than any stated margin, and it's otherwise too close to tell if one is within that margin. Signs are counted likewise. A percentage is null where the mean size is within the margin. Agreement between methods doesn't show that they're right.", "quantities": [{"quantity": "energy per atom over the bulk metal, in eV", "methods_and_checks": ["Slab DFT in our DFT code, on the lowest flat and heaped clusters that a search with learned potentials and DFT found. Each semilocal method relaxed those, and any hybrid's or VASP's values are single points. A positive binding is a gain. One that breaks or much stretches a bond of the slab counts as reacted, and is used only where no other was found, or where most clusters react. A cluster is heaped if an atom sits on top of others, or stands over 1.2 Å above one and clearly further from the slab, so an upright one counts. Any other is called flat, and can be tilted, puckered or even three-dimensional. Either may be a saddle. This method missed our own marks against measurements. In r²SCAN+rVV10, dimers' binding on metals had a median error of 47% (0.09 eV; always guessing the measured median gives 34%), too strong in 6 of 14, with the right sign in 10 of 11 changes over 0.1 eV. Lone atoms' binding, nearly all on metals, had a median error of 26% (0.53 eV; always guessing the measured median gives 15%), too strong in 21 of 26, with the right sign in 48 of 62 changes over 0.1 eV. Whether the flat cluster of six is the lower gave the observed wetting in 50 of 59 pairs, and wrongly said 'wets' in 9 and 'does not wet' in 0, while guessing that metals alone are wetted gets 50. No nitride, silica or passivated face was among these. The search can miss a form's lowest cluster, and the slab, its mesh or a sheet's cell can be too small. A search of twice the effort from another seed, on 25 random pairs whose surface mostly stays intact, ended over 0.1 eV lower for 8 of 129 structures and as much higher for 1 (by at most 1.2 eV, or 11% of that one's binding against free atoms). It found 6 forms that the first hadn't, and missed 3. With a denser mesh (and a metal one layer thicker) or a wider sheet, the binding per atom of 12 clusters of four against free atoms moved by at most 0.09 eV (2%). Heaped less flat moved by at most 0.11 eV (10% of its mean size), but for one case whose new search missed the lowest heap, by 2.0 eV."], "members": [{"member": "2 atoms", "note": "The surface reacts, and a lower structure may well have been missed.", "r²SCAN+rVV10": -0.12, "RPBE": -0.15, "PBEsol": -0.15}, {"member": "3 atoms", "note": "The surface reacts, and a lower structure may well have been missed.", "r²SCAN+rVV10": -0.01, "RPBE": -0.02, "PBEsol": -0.09}], "agreement": {"margin": 0.04, "all methods": {"on_each_member's_sign": {"agree": 1, "disagree": 0, "too_close_to_tell": 1}, "on_each_pair's_order": {"agree": 1, "disagree": 0}}, "RPBE against r²SCAN+rVV10": {"on_each_member's_sign": {"agree": 1, "disagree": 0, "too_close_to_tell": 1}, "on_each_pair's_order": {"agree": 1, "disagree": 0}, "mean_difference": -0.02, "mean_absolute_difference_as_percent_of_the_mean_size": 30.8, "mean_absolute_difference_in_changes_between_members_as_percent_of_their_mean_size": 18.2}, "PBEsol against r²SCAN+rVV10": {"on_each_member's_sign": {"agree": 1, "disagree": 0, "too_close_to_tell": 1}, "on_each_pair's_order": {"agree": 1, "disagree": 0}, "mean_difference": -0.055, "mean_absolute_difference_as_percent_of_the_mean_size": 84.6, "mean_absolute_difference_in_changes_between_members_as_percent_of_their_mean_size": 45.5}}}]}